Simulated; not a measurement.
{"property": "segregation of a dopant, solute or vacancy to a planar fault", "host": "AlAs", "host_structure": "zinc-blende", "fault": "intrinsic stacking fault on (1 1 1)", "guest": "In on a site of Al, neutral", "series": ["Guests on sites of Al at the intrinsic stacking fault on (1 1 1) in zinc-blende AlAs"], "definition": "A segregation energy is that of the cell with the guest at a site, less that with it at the reference, 12.7 Å from the fault's middle. A negative one means that the fault binds the guest. The record is for this charge alone, which needn't be the stable one.", "method": "r²SCAN, with plane waves and PAW, in a fixed periodic cell of 192 sites, in which the faults lie 26 Å apart and the guest 13.9 Å from its images. The learned potential PET-MAD, which knows no charge, relaxed 20 starts, with the guest or its neighbours pushed off each site. r²SCAN relaxed every atom, from each ideal site, shaken and without symmetry. The plane waves faded out smoothly about a cutoff of 390 eV, with Gaussian smearing of 0.01 eV, and energies are taken to zero width. The k-mesh was 2×2×1, shifted off Γ. The DFT code's search for lower electronic states ran on each final structure, and included magnetic ones. HSE06 and PBEsol repeated the main sites as single points on r²SCAN's structures, at 300 and 300 eV. The structures were scaled by 0.999 for PBEsol, which brings the pure host to that functional's own volume. There is no spin–orbit coupling, and no vibration or temperature. Neighbours are listed out to 3.00 Å, or to 1.22 times the nearest one's distance if that is more.", "known_errors": "No segregation energy has been checked against a measurement. Wider or longer cells moved ten guests' energies by 0.003 eV (3%) on average, and at most by 0.019. A search with about three times the starts, and harder shakes, changed one of 32 cases drawn at random by over 0.01 eV: an interstitial H, by 0.08. None of those guests had a lone pair.", "segregation_energy_on_the_site_nearest_the_fault's_middle_eV": {"r2SCAN": -0.018, "HSE06": -0.014, "PBEsol": -0.01}, "agreement": "A method is within 0.01 of zero, so the sign is unsure. They span 0.008, or 57% of their mean size.", "sites": [{"height_ang": 0.41, "segregation_energy_eV": {"r2SCAN": -0.018, "HSE06": -0.014, "PBEsol": -0.01}, "r2SCAN": {"without_the_guest": {"stacking": "hexagonal", "neighbours_ang": "3 As at 2.461, 1 As at 2.467", "bader_charge_e": 2.11}, "neighbours_ang": "4 As at 2.607", "move_off_the_site_ang": 0.01, "bader_charge_e": 0.85, "gap_on_a_mesh_that_misses_the_band_edges_eV": 2.08}}, {"height_ang": -2.88, "segregation_energy_eV": {"r2SCAN": -0.017, "HSE06": -0.016, "PBEsol": -0.014}, "r2SCAN": {"without_the_guest": {"stacking": "hexagonal", "neighbours_ang": "3 As at 2.461, 1 As at 2.467", "bader_charge_e": 2.11}, "neighbours_ang": "3 As at 2.604, 1 As at 2.609", "move_off_the_site_ang": 0.0, "bader_charge_e": 0.84, "gap_on_a_mesh_that_misses_the_band_edges_eV": 2.09}}, {"height_ang": 3.7, "segregation_energy_eV": {"r2SCAN": 0.002}, "r2SCAN": {"without_the_guest": {"stacking": "cubic", "neighbours_ang": "4 As at 2.459", "bader_charge_e": 2.11}, "neighbours_ang": "4 As at 2.604", "move_off_the_site_ang": 0.01, "bader_charge_e": 0.85, "gap_on_a_mesh_that_misses_the_band_edges_eV": 2.08}}, {"height_ang": 10.25, "segregation_energy_eV": {"r2SCAN": 0.0}, "r2SCAN": {"without_the_guest": {"stacking": "cubic", "neighbours_ang": "4 As at 2.459", "bader_charge_e": 2.11}, "neighbours_ang": "4 As at 2.603", "move_off_the_site_ang": 0.0, "bader_charge_e": 0.84, "gap_on_a_mesh_that_misses_the_band_edges_eV": 2.11}}, {"height_ang": -12.72, "role": "the reference", "stands_at_eV": 0.0, "r2SCAN": {"without_the_guest": {"stacking": "cubic", "neighbours_ang": "4 As at 2.459", "bader_charge_e": 2.11}, "neighbours_ang": "4 As at 2.603", "move_off_the_site_ang": 0.0, "bader_charge_e": 0.84, "gap_on_a_mesh_that_misses_the_band_edges_eV": 2.11}}], "change_in_the_fault's_energy_for_each_percent_of_those_sites_mJ_per_m2": {"about": "It's an estimate for dilute guests spread at random, with no segregation. One part sums the energies on the 3 atomic planes of Al nearest the fault, and is uncertain by about 0.2, from the reference alone. The other is from the fault's own stress, as each per cent changes the lattice by +0.07%, taken as alike along all axes.", "r2SCAN": 0.0, "its_parts": {"from_the_sites": -0.4, "from_the_lattice": 0.3}}, "relaxation_volume_at_the_reference_from_the_cell's_pressure_r2SCAN_ang3": 9.7, "clean_fault_r2SCAN": {"energy_mJ_per_m2": 27.0, "expansion_along_the_normal_ang": 0.024, "volume_for_each_site_ang3": 22.91}, "perfect_crystal_r2SCAN": {"space_group": "F-43m (216)", "unstrained_cell_to_which_the_indices_refer": {"a_ang": 5.679, "b_ang": 5.679, "c_ang": 5.679, "alpha": 90.0, "beta": 90.0, "gamma": 90.0}, "bulk_modulus_at_fixed_shape_and_sites_GPa": 76, "unstrained_gap_eV": 1.81}, "structures_r2SCAN": {"about": "The atoms are those nearest the guest, in Å from it, with z along the fault's normal.", "cell_ang": [[12.047, -6.955, 0.0], [0.0, 13.91, 0.0], [0.0, 0.0, 26.253]], "at_a_height_of_0.41_ang": ["In 0.000 0.000 0.000", "As -2.124 -1.227 -0.882", "As 0.000 2.453 -0.882", "As 2.124 -1.227 -0.882", "As 0.000 0.000 2.608", "Al 2.022 3.509 -0.009", "Al 4.050 -0.004 -0.009", "Al -2.028 -3.506 -0.010", "Al 2.028 -3.506 -0.009", "Al -4.050 -0.004 -0.010", "Al -2.022 3.509 -0.009", "Al -2.027 -1.170 3.309", "Al 0.000 2.341 3.309", "Al 2.027 -1.170 3.309", "Al -2.026 -1.170 -3.331", "Al 0.000 2.339 -3.330", "Al 2.026 -1.169 -3.331", "As 0.000 0.000 -4.113"], "at_the_reference": ["In 0.000 0.000 0.000", "As 2.124 1.226 -0.870", "As 0.000 -2.453 -0.870", "As -2.124 1.226 -0.870", "As 0.000 0.000 2.605", "Al 4.049 0.002 -0.001", "Al 2.023 -3.508 -0.001", "Al -4.049 0.002 -0.001", "Al 2.026 3.506 -0.001", "Al -2.023 -3.508 -0.001", "Al -2.026 3.506 -0.001", "Al -2.026 -1.170 3.311", "Al 2.026 -1.169 3.311", "Al 0.000 2.339 3.311", "Al 2.027 1.170 -3.311", "Al 0.000 -2.340 -3.311", "Al -2.027 1.170 -3.312"]}, "run_times": ["r²SCAN relaxation of the perfect crystal, in the DFT code (2 atoms): 7 s on 8 vCPUs (AMD EPYC).", "r²SCAN relaxation of a fault, with single points of it and of the perfect crystal, in the DFT code (16 atoms): 43 s on 16 vCPUs (AMD EPYC).", "a search of a guest's sites and forms on the learned potential PET-MAD (192 atoms): 117 s on 16 vCPUs (AMD EPYC).", "r²SCAN runs of the wide cell without a guest, in the DFT code, 2 runs (192 atoms): 51 to 117 s each on 16 vCPUs (AMD EPYC, AMD EPYC 9755).", "r²SCAN relaxation and single point of a guest at one site, in the DFT code, 5 runs (192 atoms): 340 to 651 s each on 16 vCPUs (Intel Xeon).", "HSE06 single points on r²SCAN's structures, in the DFT code (192 atoms): 52 s on one H100.", "PBEsol search for the perfect crystal's volume, in the DFT code (2 atoms): 4 s on 8 vCPUs (AMD EPYC).", "PBEsol single points on r²SCAN's structures, in the DFT code, 3 runs (192 atoms): 155 to 219 s each on 16 vCPUs (AMD EPYC 9755, Intel Xeon, Intel Xeon 6975P-C)."]}